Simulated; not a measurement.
{"film": "amorphous InGaZnO₄", "defect": "an added N₂ molecule", "series": "N₂ molecules in amorphous InGaZnO₄, from site to site", "method": "Plane-wave PAW DFT in our DFT code, at the one k-point (¼, ¼, ¼) and at the film's own fixed lattice. r²SCAN found the structures, with the middle of a smooth cutoff at 330 eV in the searches and then at 540 eV. HSE06, DD-PBE0 and HISS are single points at those structures, at 510 eV. DD-PBE0 has 1/ε∞ = 0.276 of exact exchange, by the film's calculated ε∞, and HISS is a double range-separated hybrid. An even number of electrons was relaxed without spin, and then tested for a lower magnetic state in r²SCAN, but not in the hybrids. \"HSE06, relaxed\" is no single point, but has each structure converged again in HSE06. At each charge DFT relaxed starting structures about the site. Where a first round of those gave a form of the wanted sort, with an even number of electrons, a learned potential proposed more. The lowest form of that sort was taken, which needn't be the lowest in the cell. Where hops were searched, it then settled, step by step, into any lower minimum that it reaches with its charge kept, either over less than 0.2 eV or, if that minimum is no hop away, by a way no higher than its lowest hop. The film wasn't annealed about it. Only whole, neutral N₂ was searched. The first starts lay within about 3.5 Å of the chosen O, and were followed wherever they relaxed to. No dispersion correction was added, which would lower a molecule's energy in the film. Its turning and rattling are treated as harmonic vibrations, which is crude in a wide void. A formation energy counts from the free molecule at rest. The edges are from a 2×2×2 mesh through Γ. Electrons that spread over more than a quarter of the atoms are the band's, and give no value. Atoms' charges and spins, lengths and harmonic wavenumbers are r²SCAN's, the last with all but the defect's own atoms held. A free energy adds the ideal gases, those atoms' modes and an O₂'s spin states, less the chosen O's three modes for each O of the film that those atoms include or replace, and no other change in the film's vibrations or edges. To see whether the glass itself had relaxed, each of r²SCAN's forms was undone and relaxed, which can miss a gain. A form one hop away wasn't, and may include one. It's the end of a hop that was recorded, and others may end lower. In, Ga and Zn count as bonded to O, F or N within 2.65, 2.35 and 2.5 Å, and to Cl within 0.35 more. Two anions are bonded within 2.1 Å, or 2.3 with Cl. A metal's count of O leaves out an added O₂. Its bond to O is broken or made if it passes that length by 0.15 Å on both sides. Coordinates are in Å from the middle of the defect's anions, or from the O that has most of a lone hole, as are a form's distances to the chosen site and to other forms. The film's change leaves out any atom that is added or taken out, with its bonds.", "film's_making": "The film is modelled by 8 cubic, periodic and stoichiometric cells of 168 atoms, with no surface and no hydrogen of their own. A learned potential cooled each from a melt, at 10 K/ps from 1,900 to 700 K, at no pressure. r²SCAN relaxed the cells to zero pressure, though a cube keeps a shear stress of about 1 GPa, and aged them: it put a vacancy (neutral, and +2) or a proton at each O, or a hydride beside each metal atom, relaxed, undid that and relaxed again, and kept any form that was over 0.04 eV lower with no O–O or metal–metal bond. A wider search can still find lower ones. A sputtered or ALD film isn't made so, and its structure may differ.", "known_errors": "At 30 sites of ten such defects in three compositions, r²SCAN's search was repeated with up to twice the starts and other random shakes. Of their 55 forms, 51 kept their energy within 0.05 eV. The other four differed by 0.3 to 0.5 eV (20 to 35% of r²SCAN's mean gap), two each way, so a search can miss a lower form. In cells four times as large, relaxed again in r²SCAN at the lower cutoff and with no new search, 55 formation energies moved by 0.13 eV, and 39 levels by 0.12 (root mean squares; both about 9% of that gap). Those of charged added O, of two holes and of two trapped electrons moved by up to 0.5. At the same structures, 16 r²SCAN levels differed in VASP by 0.04 eV, and 47 formation energies by 0.08 (root mean squares; 3 and 6% of that gap).", "lab_check": "No energy or level of this defect in an amorphous film was compared with a measurement, so those and their trends with composition are unchecked.", "cell": {"atoms": "In24 Ga24 Zn24 O96", "side_Å": 12.75, "film's_density_g/cm³": 5.84}, "site": "cell 6, site 111, an O that was chosen beside its cell's widest void", "cell's_gap_eV": {"r²SCAN": 1.39, "HSE06": 2.47, "DD-PBE0": 3.43, "HISS": 3.43, "HSE06, relaxed": 2.52}, "charges": [{"charge": "0", "starting_structures": "27", "it_is": "an N₂ molecule", "bonds": ["N–N at 1.095 Å"], "its_anions": [{"atom": "N", "its_metals_(and_how_many_O_each_has)": "Zn at 2.20 Å (4 O)", "Bader_charge_e": -0.09}, {"atom": "N", "its_metals_(and_how_many_O_each_has)": "In at 2.60 Å (6 O)", "Bader_charge_e": -0.02}], "from_the_chosen_site_Å": 2.35, "film's_change": {"furthest_move": "O by 0.32 Å"}, "atoms_within_3.5_Å_xyz": "N -0.26 0.35 -0.33; N 0.26 -0.35 0.33; O 2.61 0.11 0.17; O -2.39 -0.58 1.08; Zn -1.15 1.56 -1.94; O -0.23 1.11 2.51; O 0.13 -2.80 -0.49; In 1.88 0.76 2.03; Ga -0.31 -1.93 -2.19; O -0.53 -0.08 -2.89; Ga -1.40 -0.25 2.60; In -1.76 -2.53 0.56; O 1.67 2.66 0.50; O -1.38 2.91 -0.14; O -2.07 -2.06 -1.44; O 0.57 2.46 -2.07; O -0.80 -2.01 2.59; Zn 2.77 1.76 -0.84", "its_own_atoms'_wavenumbers_cm⁻¹": [2370, 295, 278, 240, 187, 179], "formation_energy_eV": {"r²SCAN": 1.45, "HSE06": 1.85, "DD-PBE0": 1.8, "HISS": 1.65, "HSE06, relaxed": 1.84}, "to_add_for_a_free_energy_eV": {"against": "1 bar of N₂", "100 °C": 0.64}}], "note_on_the_runs": "A run of rough relaxations has up to four, with the time of all and the steps of the longest.", "run_times": ["rough r²SCAN relaxations of a search, in our DFT code, 9 runs (168 to 170 atoms): 53 to 971 s each on 4 vCPUs (AMD EPYC, Intel Xeon).", "relaxations with a learned potential, and not DFT (170 atoms): 8 s on one shared H100.", "r²SCAN relaxation and single point, in our DFT code (170 atoms): 486 s on 8 vCPUs (Intel Xeon).", "single points in HSE06, DD-PBE0, HISS, with the search for lower states, in our DFT code (170 atoms): 42 s on one H100.", "HSE06 relaxation and single point, in our DFT code (170 atoms): 24 s on one H100.", "r²SCAN force constants by finite differences, in our DFT code, 2 runs (168 to 170 atoms): 406 to 706 s each on 8 vCPUs (Intel Xeon).", "the molecule N₂ in each method, with its modes, in our DFT code (2 atoms): 578 s on 8 vCPUs (Intel Xeon).", "r²SCAN relaxation and single point, in our DFT code (168 atoms): 17 s on one H100.", "single points in HSE06, DD-PBE0, HISS, with the search for lower states, in our DFT code (168 atoms): 39 s on one H200.", "HSE06 relaxation and single point, in our DFT code (168 atoms): 20 s on one H200.", "single points in r²SCAN, HSE06, DD-PBE0, HISS, with the search for lower states, in our DFT code (168 atoms): 146 s on one H100.", "single points in HSE06, with the search for lower states, in our DFT code (168 atoms): 40 s on one H100."]}